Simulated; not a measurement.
{"material": "P-4m2 AlInAs₂(100) [zincblende (110)] on P4mm PbTiO₃(100)", "family": "junctions of semiconductors and insulators", "design": {"substrate": "PbTiO3", "film": "AlInAs2", "fit": 1}, "method": "One abrupt interface between two stoichiometric slabs in vacuum, at 0 K, with the film strained to the substrate. Indices are on the axes of each space group's standard setting. Each crystal was relaxed beforehand in r²SCAN+rVV10 in VASP. The learned potential PET-MAD ranked its faces and endings, and with D3 chose the arrangement, and but for magnetic metals and some other magnets set the film's thinning and inner displacements and each slab's far face, which DFT holds as they are. r²SCAN+rVV10 in our DFT code (PAW, 480 eV, dipole correction) relaxed up to 6 Å on each side of the interface, and the same atoms of each slab alone, for up to three pairs of endings. The values are those of the pair with the highest work of separation less the cost of its two cuts, which is the potential's less what the bare slabs gain in DFT. Band edges are those of the unstrained bulk crystals in HSE06, plus any spin–orbit shift from r²SCAN in VASP, lined up by the atoms' potentials in each slab's middle, and followed to the interface along any field there.", "check_against_measurements": {"summary": "The valence offsets were compared with published measurements on 103 pairs, whatever face was measured, and the conduction offsets on 40, many of them derived from measured gaps. They were 0.91 and 0.93 eV off (root mean square). Half of the valence offsets were within 0.38 eV, but 19 missed by over 1 eV, and the worst by 3.9 eV. Sorted afterwards, those with a face that is said to be made neutral by a partly filled plane, or with a warning of a field, did no better than predicting no change, and those with a gap of over 6 eV were about 1.2 eV off. The work and the dipole are unchecked. About a fifth of the library was added after this comparison: most of its magnets, ordered alloys and semimetals, every crystal of over 24 atoms, and those with Pr, Nd or a noble gas.", "properties": {"valence offset": {"bar": "missed, with a mean error in a change of 0.92 eV, against a bar of 0.35 and 1.76 for predicting no change", "least_change_taken_as_resolved": "0.95 eV"}, "conduction offset": {"bar": "missed, with a mean error in a change of 0.70 eV, against a bar of 0.35 and 1.42 for predicting no change", "least_change_taken_as_resolved": "0.95 eV"}}}, "warnings": ["Under this face, AlInAs₂'s ordered cell has planes with unlike shares of In and Al, where a random alloy's are alike. So its bare levels and the values belong to this ordering and ending, and needn't be the alloy's.", "AlInAs₂ is a small ordered cell, which stands for a crystal whose mixed atoms are usually disordered. Its gap and band edges may differ from a random one's by a few tenths of an eV.", "Nothing tests how far the two crystals would react in time, or whether this interface could be grown. Other faces, endings or oxygen contents can give very different values."], "substrate": {"formula": "PbTiO3", "space_group": "P4mm", "lattice_lengths_A": [3.895, 3.895, 4.133], "face": "(100)", "cells_in_the_ending": 1, "outer_planes_before_relaxing": "TiO₂, PbO at 1.9 Å", "on_the_relaxed_bare_face": "each element's outermost atom lies at a depth of 0.0 Å for O, 0.2 Å for Ti and 1.8 Å for Pb", "hse06_gap_eV": 2.86, "r2scan_rvv10_gap_without_spin_orbit_coupling_eV": 2.0, "spin_orbit_coupling_included": true, "bare_ionisation_energy_eV": 6.12, "bare_electron_affinity_eV": 3.27}, "film": {"formula": "AlInAs2", "space_group": "P-4m2", "lattice_lengths_A": [4.14, 4.14, 5.898], "face": "(100)", "cells_in_the_ending": 1, "outer_planes_before_relaxing": "AlAs, InAs at 2.1 Å", "on_the_relaxed_bare_face": "each element's outermost atom lies at a depth of 0.0 Å for As, 0.8 Å for Al and 2.3 Å for In", "note": "The lattice lengths are the unstrained crystal's, and the bare levels the strained film's.", "hse06_gap_eV": 1.4, "r2scan_rvv10_gap_without_spin_orbit_coupling_eV": 1.22, "spin_orbit_coupling_included": true, "bare_ionisation_energy_eV": 5.43, "bare_electron_affinity_eV": 4.03}, "fit": "2 cells of AlInAs₂(100) on 3 of PbTiO₃(100), with [010] along [001], in 48.3 Å² and 123 atoms; the film is strained by −0.2% and −0.9% in the plane and +0.5% along its normal", "values": {"valence_offset_eV": 1.86, "conduction_offset_eV": 0.41, "work_of_separation_J_per_m2": 0.91, "shortest_distance_across_A": 1.83, "interface_dipole_eV": 1.17, "alignment": "staggered (type II), with the lower conduction edge in PbTiO₃ and the higher valence edge in AlInAs₂"}, "standard_errors": {}, "definitions": {"valence_offset_eV": "The film's valence edge less the substrate's.", "conduction_offset_eV": "The film's conduction edge less the substrate's.", "work_of_separation_J_per_m2": "The energy to part the interface into two relaxed slabs, with the film still strained.", "shortest_distance_across_A": "The shortest distance between an atom of the substrate and one of the film.", "interface_dipole_eV": "How far joining raises the film's levels against the substrate's, from where a common vacuum level puts them."}, "search": ["the learned potential PET-MAD, with D3's dispersion, relaxed 32 placings of 4 pairs of endings, and has a work of separation of 0.88 J/m² for this one", "PbTiO₃ ends, before relaxing and in one cell of its face, in TiO₂, PbO at 1.9 Å", "AlInAs₂ ends, before relaxing and in one cell of its face, in AlAs, InAs at 2.1 Å", "AlInAs₂'s indices are on its ordered cell's axes, and its (100) is the (110) face of its parent zincblende"], "other_endings": ["in the same DFT with PbTiO₃ ending in PbO, TiO₂ at 1.9 Å, which ranks 0.22 J/m² behind: valence offset +1.99 eV, conduction offset +0.53 eV, dipole +2.29 eV and work of separation 0.69 J/m², with a bare ionisation energy of 5.13 eV for PbTiO₃ and Al–O nearest across (its joined cell's furthest atom, of O, moved 1.14 Å; less sure, for the start of a reaction or of mixing)", "in the same DFT with AlInAs₂ ending in InAs, AlAs at 2.1 Å, which ranks 0.25 J/m² behind: valence offset +1.13 eV, conduction offset −0.33 eV, dipole +0.30 eV and work of separation 0.66 J/m², with a bare ionisation energy of 5.30 eV for AlInAs₂ and In–O nearest across (its joined cell's furthest atom, of In, moved 0.46 Å)"], "bonding": "shortest distance across 1.83 Å (Al–O, the film's atom first); contacts within 1.17 times their covalent radii and 0.7 Å of both atoms' shortest: Al–O 4.1 per nm² at 1.83–1.88 Å, As–Ti 4.1 per nm² at 2.55–2.62 Å", "structure": {"cell_A": [[0.0, 4.133, 0.0], [-11.686, 0.0, 0.0], [0.0, 0.0, 56.0]], "symbols": "Pb O Ti O O Pb O Ti O O Pb O Ti O O Pb O Ti O O Pb O Ti O O Pb O Ti O O Pb O Ti O O Pb O Ti O O Pb O Ti O O Pb O Ti O O Pb O Ti O O Pb O Ti O O Pb O Ti O O Pb O Ti O O Pb O Ti O O In As Al As In As Al As In As Al As In As Al As In As Al As In As Al As In As Al As In As Al As In As Al As In As Al As In As Al As In As Al As", "substrate_atoms": 75, "positions_from_the_learned_potential_A": [[-7.78, 3.96, 6.65], [-5.85, 2.58, 6.64], [-5.84, 2.21, 8.49], [-5.85, 0.44, 8.5], [-7.79, 2.58, 8.52], [-7.78, 4.12, 10.52], [-5.85, 2.56, 10.49], [-5.84, 2.23, 12.43], [-5.84, 0.44, 12.43], [-7.79, 2.54, 12.43], [-7.79, 0.02, 14.37], [-5.84, 2.54, 14.37], [-5.84, 2.23, 16.32], [-5.84, 0.44, 16.32], [-7.79, 2.54, 16.32], [-7.79, 0.02, 18.27], [-5.84, 2.54, 18.27], [-5.81, 2.24, 20.22], [-5.87, 0.46, 20.26], [-7.77, 2.58, 20.22], [-7.75, 4.11, 22.03], [-5.83, 2.58, 22.24], [-5.99, 2.27, 24.2], [-5.63, 0.45, 24.53], [-7.84, 2.47, 24.03], [-3.89, 3.96, 6.65], [-1.95, 2.58, 6.64], [-1.94, 2.21, 8.49], [-1.95, 0.44, 8.5], [-3.9, 2.58, 8.52], [-3.89, 4.12, 10.52], [-1.95, 2.56, 10.49], [-1.95, 2.23, 12.43], [-1.95, 0.44, 12.43], [-3.9, 2.54, 12.43], [-3.9, 0.02, 14.37], [-1.95, 2.54, 14.37], [-1.95, 2.23, 16.32], [-1.95, 0.44, 16.32], [-3.9, 2.54, 16.32], [-3.9, 0.02, 18.27], [-1.95, 2.54, 18.27], [-1.98, 2.24, 20.2], [-1.96, 0.46, 20.22], [-3.91, 2.55, 20.19], [-3.91, 0.03, 22.37], [-2.0, 2.6, 22.12], [-2.03, 2.25, 24.08], [-1.92, 0.47, 23.96], [-3.85, 2.52, 24.22], [-11.68, 3.96, 6.65], [-9.74, 2.58, 6.64], [-9.73, 2.21, 8.49], [-9.74, 0.44, 8.5], [-0.0, 2.58, 8.52], [-11.68, 4.12, 10.52], [-9.74, 2.56, 10.49], [-9.74, 2.23, 12.43], [-9.74, 0.44, 12.43], [0.0, 2.54, 12.43], [0.0, 0.02, 14.37], [-9.74, 2.54, 14.37], [-9.74, 2.23, 16.32], [-9.74, 0.44, 16.32], [0.0, 2.54, 16.32], [0.0, 0.02, 18.27], [-9.74, 2.54, 18.27], [-9.77, 2.21, 20.17], [-9.7, 0.44, 20.19], [-11.68, 2.53, 20.22], [-0.19, 0.12, 22.17], [-9.62, 2.42, 22.14], [-9.81, 2.25, 23.95], [-9.99, 0.49, 24.68], [-11.6, 2.52, 23.74], [-8.5, 2.49, 48.71], [-4.04, 0.42, 49.36], [-5.14, 0.42, 47.16], [-6.49, 2.49, 47.09], [-8.08, 2.49, 44.99], [-3.84, 0.42, 45.03], [-5.14, 0.42, 42.94], [-6.48, 2.49, 42.94], [-8.06, 2.49, 40.86], [-3.81, 0.43, 40.86], [-5.14, 0.42, 38.78], [-6.48, 2.49, 38.77], [-8.06, 2.49, 36.69], [-3.81, 0.43, 36.7], [-5.14, 0.42, 34.62], [-6.48, 2.49, 34.61], [-8.06, 2.49, 32.53], [-3.81, 0.43, 32.53], [-5.11, 0.43, 30.39], [-6.46, 2.5, 30.48], [-8.21, 2.49, 28.53], [-3.71, 0.42, 28.33], [-5.26, 0.4, 26.37], [-6.39, 2.48, 26.71], [-2.66, 2.49, 48.71], [-9.88, 0.42, 49.36], [-10.99, 0.42, 47.16], [-0.64, 2.49, 47.09], [-2.23, 2.49, 44.99], [-9.69, 0.42, 45.03], [-10.99, 0.42, 42.94], [-0.64, 2.49, 42.94], [-2.22, 2.49, 40.86], [-9.66, 0.43, 40.86], [-10.99, 0.42, 38.78], [-0.64, 2.49, 38.77], [-2.22, 2.49, 36.69], [-9.66, 0.43, 36.7], [-10.99, 0.42, 34.62], [-0.64, 2.49, 34.61], [-2.22, 2.49, 32.53], [-9.66, 0.43, 32.53], [-10.99, 0.43, 30.46], [-0.61, 2.49, 30.51], [-2.16, 2.49, 28.43], [-9.74, 0.43, 28.34], [-11.04, 0.43, 26.19], [-0.69, 2.5, 26.32]], "relaxed_positions_A": [[-7.78, 3.96, 6.65], [-5.85, 2.58, 6.64], [-5.84, 2.21, 8.49], [-5.85, 0.44, 8.5], [-7.79, 2.58, 8.52], [-7.78, 4.12, 10.52], [-5.85, 2.56, 10.49], [-5.84, 2.23, 12.43], [-5.84, 0.44, 12.43], [-7.79, 2.54, 12.43], [-7.79, 0.02, 14.37], [-5.84, 2.54, 14.37], [-5.84, 2.23, 16.32], [-5.84, 0.44, 16.32], [-7.79, 2.54, 16.32], [-7.79, 0.02, 18.27], [-5.84, 2.54, 18.27], [-5.81, 2.23, 20.22], [-5.86, 0.46, 20.26], [-7.77, 2.58, 20.22], [-7.73, 4.08, 22.12], [-5.87, 2.54, 22.26], [-5.76, 2.27, 24.19], [-5.57, 0.44, 24.53], [-7.9, 2.47, 24.03], [-3.89, 3.96, 6.65], [-1.95, 2.58, 6.64], [-1.94, 2.21, 8.49], [-1.95, 0.44, 8.5], [-3.9, 2.58, 8.52], [-3.89, 4.12, 10.52], [-1.95, 2.56, 10.49], [-1.95, 2.23, 12.43], [-1.95, 0.44, 12.43], [-3.9, 2.54, 12.43], [-3.9, 0.02, 14.37], [-1.95, 2.54, 14.37], [-1.95, 2.23, 16.32], [-1.95, 0.44, 16.32], [-3.9, 2.54, 16.32], [-3.9, 0.02, 18.27], [-1.95, 2.54, 18.27], [-1.96, 2.24, 20.2], [-1.97, 0.46, 20.21], [-3.92, 2.55, 20.19], [-3.82, 0.04, 22.3], [-2.02, 2.59, 22.11], [-1.92, 2.22, 24.07], [-1.92, 0.46, 23.97], [-3.85, 2.51, 24.19], [-11.68, 3.96, 6.65], [-9.74, 2.58, 6.64], [-9.73, 2.21, 8.49], [-9.74, 0.44, 8.5], [-0.0, 2.58, 8.52], [-11.68, 4.12, 10.52], [-9.74, 2.56, 10.49], [-9.74, 2.23, 12.43], [-9.74, 0.44, 12.43], [0.0, 2.54, 12.43], [0.0, 0.02, 14.37], [-9.74, 2.54, 14.37], [-9.74, 2.23, 16.32], [-9.74, 0.44, 16.32], [0.0, 2.54, 16.32], [0.0, 0.02, 18.27], [-9.74, 2.54, 18.27], [-9.75, 2.22, 20.19], [-9.7, 0.45, 20.19], [-11.68, 2.53, 20.2], [-0.1, 0.07, 22.18], [-9.65, 2.49, 22.14], [-9.71, 2.25, 23.98], [-9.96, 0.46, 24.69], [-11.63, 2.48, 23.72], [-8.48, 2.46, 48.75], [-4.02, 0.39, 49.4], [-5.12, 0.39, 47.2], [-6.47, 2.46, 47.13], [-8.06, 2.46, 45.03], [-3.82, 0.39, 45.07], [-5.12, 0.39, 42.98], [-6.46, 2.46, 42.98], [-8.04, 2.46, 40.89], [-3.8, 0.4, 40.9], [-5.12, 0.39, 38.82], [-6.46, 2.46, 38.81], [-8.04, 2.46, 36.73], [-3.8, 0.4, 36.73], [-5.12, 0.39, 34.65], [-6.46, 2.46, 34.65], [-8.04, 2.46, 32.57], [-3.8, 0.4, 32.57], [-5.08, 0.4, 30.43], [-6.44, 2.46, 30.51], [-8.18, 2.46, 28.58], [-3.73, 0.39, 28.33], [-5.31, 0.39, 26.38], [-6.47, 2.47, 26.63], [-2.64, 2.46, 48.75], [-9.86, 0.39, 49.4], [-10.97, 0.39, 47.2], [-0.62, 2.46, 47.13], [-2.21, 2.46, 45.03], [-9.67, 0.39, 45.07], [-10.97, 0.39, 42.98], [-0.62, 2.46, 42.98], [-2.2, 2.46, 40.89], [-9.64, 0.4, 40.9], [-10.97, 0.39, 38.82], [-0.62, 2.46, 38.81], [-2.2, 2.46, 36.73], [-9.64, 0.4, 36.73], [-10.97, 0.39, 34.65], [-0.62, 2.46, 34.65], [-2.2, 2.46, 32.57], [-9.64, 0.4, 32.57], [-10.98, 0.4, 30.5], [-0.61, 2.46, 30.53], [-2.16, 2.46, 28.45], [-9.73, 0.39, 28.37], [-10.99, 0.41, 26.2], [-0.64, 2.48, 26.35]], "largest_force_eV_per_A": 0.045}, "run_times": ["structure search with the learned potential PET-MAD and D3 (123 atoms): 322 s on 16 vCPUs (AMD EPYC).", "r²SCAN+rVV10 potentials and edges of a bulk crystal in our DFT code, 2 runs (4 to 5 atoms): 4 s each on 16 vCPUs (AMD EPYC).", "HSE06 band edges of a bulk crystal in our DFT code, 2 runs (4 to 5 atoms): 7 to 10 s each on 16 vCPUs (AMD EPYC).", "r²SCAN+rVV10 relaxation of a slab in our DFT code, 7 runs (48 to 123 atoms): 30 to 959 s each on 16 vCPUs (AMD EPYC, Intel Xeon).", "r²SCAN+rVV10 single point of a slab in our DFT code, 7 runs (48 to 123 atoms): 19 to 290 s each on 16 vCPUs (AMD EPYC, Intel Xeon)."]}